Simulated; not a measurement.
{"series": "Wet etching by H₃O⁺ (hydrolysis), with 3 further water molecules: M(OH)₃–OM(OH)₃", "what_changes": "the element M", "about": "These values are gathered from the members' own records, and the series may have further members that aren't given here. A pair of members is compared in the methods that have both. The methods disagree on it if two put it in opposite orders, each by more than any stated margin, and it's otherwise too close to tell if one is within that margin. Signs are counted likewise. A percentage is null where the mean size is within the margin. Agreement between methods doesn't show that they're right.", "quantities": [{"quantity": "the free-energy barrier at 25 °C, in kJ/mol, as the largest rise from the separate reactants, their complex or an intermediate", "methods_and_checks": ["Each cluster is a free molecule, whose name gives the bond that breaks after a dash, or as atoms 1 and 2 of its SMILES, and one step's rate isn't a film's etch rate. The functionals' values are def2-TZVPD single points by PySCF 2.15.1, in SMD water unless another continuum is named, on B3LYP-D4's structures, which a learned potential proposed, and with B3LYP-D4's vibrations. Any CCSD(T) is Psi4 1.11's DLPNO, with MP2's correction to the basis limit and ωB97M-V's solvation. The separate reactants are the cluster alone, and the etchant with its waters, each at 1 mol/L but for water, which is pure. Every method's barrier is along the path whose top is the lowest found by ωB97M-V, though it may start from a minimum beside that path, and every method's highest free energy is on that same path, which needn't be the lowest by the other methods. These calculations missed their check against measurements. ωB97M-V's barriers are 13 kJ/mol (17%) off on average for molecules in water, and order 49 of 53 clearly different pairs rightly, but its differences are about as far off as the measured ones are large. Against films' etch rates it's 27 kJ/mol (30%) off for Si, Ge and their compounds, and 44 (54%) too low for metals' oxides. It orders only 24 of 35 clear pairs of films rightly, and wrongly makes nitride faster than silica in dilute HF, and Ge slower than Si in H₂O₂.", {"for": ["Si(OH)₃–OSi(OH)₃", "Ge(OH)₃–OGe(OH)₃"], "about": "H₃O⁺ has to stay beside the bond, and one of its own few waters attacks, so its barrier is probably higher than in a bath. "}, "Water's own path also runs in such a bath, so a barrier above water's doesn't mean that this etchant slows the step.", {"for": ["Sn(OH)₃–OSn(OH)₃", "Ti(OH)₃–OTi(OH)₃", "Zr(OH)₃–OZr(OH)₃", "Hf(OH)₃–OHf(OH)₃"], "about": "A metal starts with at most four neighbours here, fewer than it has in many solids, and so may react far more easily than its film. Its levels include its uptake of water, which is taken to be fast, so they aren't like for like with a nonmetal's. It can take up only the case's own few waters, which it shares with any second metal, so it may still have too few."}], "members": [{"member": "Si(OH)₃–OSi(OH)₃", "note": "Associative.", "PBE0-D3(BJ)": 89.9, "r²SCAN-D4": 83.6, "LC-ωPBE-D3(BJ)": 90.8, "CCSD(T)": 94.7, "ωB97M-V in C-PCM": 87.2}, {"member": "Ge(OH)₃–OGe(OH)₃", "note": "Associative.", "PBE0-D3(BJ)": 52.9, "r²SCAN-D4": 45.9, "LC-ωPBE-D3(BJ)": 58.8, "ωB97M-V in C-PCM": 66.8}, {"member": "Sn(OH)₃–OSn(OH)₃", "note": "Hydrolysis.", "ωB97M-V": 48.9, "PBE0-D3(BJ)": 40.8, "r²SCAN-D4": 44.6, "LC-ωPBE-D3(BJ)": 47.4, "ωB97M-V in C-PCM": 54.7}, {"member": "Ti(OH)₃–OTi(OH)₃", "note": "Hydrolysis.", "ωB97M-V": 39.9, "PBE0-D3(BJ)": 52.7, "r²SCAN-D4": 49.5, "LC-ωPBE-D3(BJ)": 32.8, "ωB97M-V in C-PCM": 48.9}, {"member": "Zr(OH)₃–OZr(OH)₃", "note": "Hydrolysis.", "ωB97M-V": 53.5, "PBE0-D3(BJ)": 44.2, "r²SCAN-D4": 45.6, "LC-ωPBE-D3(BJ)": 51.2, "ωB97M-V in C-PCM": 58.9}, {"member": "Hf(OH)₃–OHf(OH)₃", "note": "Hydrolysis.", "ωB97M-V": 69.6, "PBE0-D3(BJ)": 60.2, "r²SCAN-D4": 61.1, "LC-ωPBE-D3(BJ)": 67.6, "ωB97M-V in C-PCM": 81.9}]}, {"quantity": "the path's highest free energy above the separate reactants at 25 °C, in kJ/mol", "methods_and_checks": ["Each cluster is a free molecule, whose name gives the bond that breaks after a dash, or as atoms 1 and 2 of its SMILES, and one step's rate isn't a film's etch rate. The functionals' values are def2-TZVPD single points by PySCF 2.15.1, in SMD water unless another continuum is named, on B3LYP-D4's structures, which a learned potential proposed, and with B3LYP-D4's vibrations. Any CCSD(T) is Psi4 1.11's DLPNO, with MP2's correction to the basis limit and ωB97M-V's solvation. The separate reactants are the cluster alone, and the etchant with its waters, each at 1 mol/L but for water, which is pure. Every method's barrier is along the path whose top is the lowest found by ωB97M-V, though it may start from a minimum beside that path, and every method's highest free energy is on that same path, which needn't be the lowest by the other methods. These calculations missed their check against measurements. ωB97M-V's barriers are 13 kJ/mol (17%) off on average for molecules in water, and order 49 of 53 clearly different pairs rightly, but its differences are about as far off as the measured ones are large. Against films' etch rates it's 27 kJ/mol (30%) off for Si, Ge and their compounds, and 44 (54%) too low for metals' oxides. It orders only 24 of 35 clear pairs of films rightly, and wrongly makes nitride faster than silica in dilute HF, and Ge slower than Si in H₂O₂.", {"for": ["Si(OH)₃–OSi(OH)₃", "Ge(OH)₃–OGe(OH)₃"], "about": "H₃O⁺ has to stay beside the bond, and one of its own few waters attacks, so its barrier is probably higher than in a bath. "}, "Water's own path also runs in such a bath, so a barrier above water's doesn't mean that this etchant slows the step.", {"for": ["Sn(OH)₃–OSn(OH)₃", "Ti(OH)₃–OTi(OH)₃", "Zr(OH)₃–OZr(OH)₃", "Hf(OH)₃–OHf(OH)₃"], "about": "A metal starts with at most four neighbours here, fewer than it has in many solids, and so may react far more easily than its film. Its levels include its uptake of water, which is taken to be fast, so they aren't like for like with a nonmetal's. It can take up only the case's own few waters, which it shares with any second metal, so it may still have too few."}], "members": [{"member": "Si(OH)₃–OSi(OH)₃", "PBE0-D3(BJ)": 89.9, "r²SCAN-D4": 83.6, "LC-ωPBE-D3(BJ)": 90.8, "CCSD(T)": 94.7, "ωB97M-V in C-PCM": 87.2}, {"member": "Ge(OH)₃–OGe(OH)₃", "PBE0-D3(BJ)": 52.9, "r²SCAN-D4": 45.9, "LC-ωPBE-D3(BJ)": 58.8, "ωB97M-V in C-PCM": 66.8}, {"member": "Sn(OH)₃–OSn(OH)₃", "ωB97M-V": -43.6, "PBE0-D3(BJ)": -29.8, "r²SCAN-D4": -54.4, "LC-ωPBE-D3(BJ)": -38.7, "ωB97M-V in C-PCM": -44.7}, {"member": "Ti(OH)₃–OTi(OH)₃", "ωB97M-V": 23.0, "PBE0-D3(BJ)": 46.5, "r²SCAN-D4": 34.9, "LC-ωPBE-D3(BJ)": 24.3, "ωB97M-V in C-PCM": 19.6}, {"member": "Zr(OH)₃–OZr(OH)₃", "ωB97M-V": -56.4, "PBE0-D3(BJ)": -33.3, "r²SCAN-D4": -50.3, "LC-ωPBE-D3(BJ)": -52.3, "ωB97M-V in C-PCM": -91.9}, {"member": "Hf(OH)₃–OHf(OH)₃", "ωB97M-V": -69.9, "PBE0-D3(BJ)": -45.6, "r²SCAN-D4": -62.9, "LC-ωPBE-D3(BJ)": -65.8, "ωB97M-V in C-PCM": -104.2}]}]}